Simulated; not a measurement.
{"series": "Zr in conducting nitrides, between the sites", "what_changes": "the host", "about": "These values are gathered from the members' own records, and the series may have further members that aren't given here. A pair of members is compared in the methods that have both. The methods disagree on it if two put it in opposite orders, each by more than any stated margin, and it's otherwise too close to tell if one is within that margin. Signs are counted likewise. A percentage is null where the mean size is within the margin. Agreement between methods doesn't show that they're right.", "quantities": [{"quantity": "the solution energy from the guest's element, in eV", "methods_and_checks": ["Calculated in the DFT code at 0 K, at r²SCAN's structures, which began from a learned potential's search. The other methods are single points. These solution energies haven't been checked against measurements."], "members": [{"member": "Ta₄N₅", "note": "In its lowest form the guest has taken a host atom's site, and pushed that atom out.", "r²SCAN": -0.72, "PBEsol": -1.0, "RPBE": -0.38, "optB86b-vdW": -0.91}, {"member": "Ta₅N₆", "note": "In its lowest form the guest has taken a host atom's site, and pushed that atom out. Its own record lists a doubt.", "r²SCAN": -0.12, "PBEsol": -0.3, "RPBE": 0.26, "optB86b-vdW": -0.3}, {"member": "NbO-type WN", "r²SCAN": -1.02, "PBEsol": -1.61, "RPBE": -0.98, "optB86b-vdW": -1.5}], "agreement": {"margin": 0.05, "all methods": {"on_each_member's_sign": {"agree": 2, "disagree": 1}, "on_each_pair's_order": {"agree": 3, "disagree": 0}}, "PBEsol against r²SCAN": {"on_each_member's_sign": {"agree": 3, "disagree": 0}, "on_each_pair's_order": {"agree": 3, "disagree": 0}, "mean_difference": -0.35, "mean_absolute_difference_as_percent_of_the_mean_size": 56.5, "mean_absolute_difference_in_changes_between_members_as_percent_of_their_mean_size": 45.6}, "RPBE against r²SCAN": {"on_each_member's_sign": {"agree": 2, "disagree": 1}, "on_each_pair's_order": {"agree": 3, "disagree": 0}, "mean_difference": 0.253, "mean_absolute_difference_as_percent_of_the_mean_size": 40.9, "mean_absolute_difference_in_changes_between_members_as_percent_of_their_mean_size": 37.8}, "optB86b-vdW against r²SCAN": {"on_each_member's_sign": {"agree": 3, "disagree": 0}, "on_each_pair's_order": {"agree": 3, "disagree": 0}, "mean_difference": -0.283, "mean_absolute_difference_as_percent_of_the_mean_size": 45.7, "mean_absolute_difference_in_changes_between_members_as_percent_of_their_mean_size": 33.3}}}, {"quantity": "the migration barrier as an interstitial, along the easiest direction, in eV"}]}